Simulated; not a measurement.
{"series": "Pairs of Hf on a site of Si with a defect on a site of Si in β-Si3N4, at the charge -1", "what_changes": "the partner", "about": "These values are gathered from the members' own records, and the series may have further members that aren't given here. A pair of members is compared in the methods that have both. The methods disagree on it if two put it in opposite orders, each by more than any stated margin, and it's otherwise too close to tell if one is within that margin. Signs are counted likewise. A percentage is null where the mean size is within the margin. Agreement between methods doesn't show that they're right.", "quantities": [{"quantity": "the relaxation volume with the Fermi level tied to the valence band's edge, in Å³", "methods_and_checks": ["Plane-wave PAW DFT, from supercells' stresses, with each method on its own lattice. Against measurements, and as a share of their mean size, HSE06 missed the volumes of 12 dopants in Si, Ge, GaAs and diamond by 20% on average, the pressure shifts of 16 levels in Si, Ge, GaAs and InP by 19%, and the traceless dipoles of 6 defects in Si and diamond by 26%, with every clear sign right. Most of those levels' shifts are largely the band's own. No other host was checked, and so no oxide or nitride."], "members": [{"member": "B on a site of Si", "HSE06": 4.8, "DD-r²SCAN": 5.0, "r²SCAN": 5.0}, {"member": "C on a site of Si", "HSE06": 6.1, "DD-r²SCAN": 6.3, "r²SCAN": 6.3}, {"member": "Hf on a site of Si", "HSE06": 25.2, "DD-r²SCAN": 25.1, "r²SCAN": 25.3}, {"member": "Mg on a site of Si", "HSE06": 19.7, "DD-r²SCAN": 19.5, "r²SCAN": 19.8}, {"member": "P on a site of Si", "HSE06": 12.7, "DD-r²SCAN": 12.6, "r²SCAN": 12.9}], "agreement": {"margin": 0.7, "all methods": {"on_each_member's_sign": {"agree": 5, "disagree": 0}, "on_each_pair's_order": {"agree": 10, "disagree": 0}}, "DD-r²SCAN against HSE06": {"on_each_member's_sign": {"agree": 5, "disagree": 0}, "on_each_pair's_order": {"agree": 10, "disagree": 0}, "mean_difference": 0.0, "mean_absolute_difference_as_percent_of_the_mean_size": 1.2, "mean_absolute_difference_in_changes_between_members_as_percent_of_their_mean_size": 2.0}, "r²SCAN against HSE06": {"on_each_member's_sign": {"agree": 5, "disagree": 0}, "on_each_pair's_order": {"agree": 10, "disagree": 0}, "mean_difference": 0.16, "mean_absolute_difference_as_percent_of_the_mean_size": 1.2, "mean_absolute_difference_in_changes_between_members_as_percent_of_their_mean_size": 0.6}}}]}